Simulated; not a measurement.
{"series": "Ordered monolayers: R–NH₂ → RNH₂*; bare hexagonal La₂O₃(0001); 2.99 molecules per nm²", "what_changes": "the tail", "about": "These values are gathered from the members' own records, and the series may have further members that aren't given here. A pair of members is compared in the methods that have both. The methods disagree on it if two put it in opposite orders, each by more than any stated margin, and it's otherwise too close to tell if one is within that margin. Signs are counted likewise. A percentage is null where the mean size is within the margin. Agreement between methods doesn't show that they're right.", "quantities": [{"quantity": "the energy of the equation, per molecule, in eV", "methods_and_checks": ["Plane-wave PAW DFT in VASP 6.6.1, at 0 K with no vibrations. rev-vdW-DF2 relaxed the structures, and r²SCAN+rVV10, optB88-vdW and BEEF-vdW are single points on those. These calculations missed our marks against measured monolayers, as their changes of work function are off by 69 to 87%, mostly too negative, and their energies are unchecked. A second, harder search of 55 random layers found a packing over 0.1 eV lower for 3 of them, by up to 0.3 eV (16%). It moved their changes of work function, which depend strongly on the packing, by about 0.14 eV (12%) on average, and by up to 1.6 eV."], "members": [{"member": "R = butyl", "rev-vdW-DF2": -0.99, "r²SCAN+rVV10": -1.06, "optB88-vdW": -1.19, "BEEF-vdW": -0.76}, {"member": "R = phenyl", "rev-vdW-DF2": -1.0, "r²SCAN+rVV10": -1.1, "optB88-vdW": -1.2, "BEEF-vdW": -0.76}, {"member": "R = octyl", "rev-vdW-DF2": -1.26, "r²SCAN+rVV10": -1.32, "optB88-vdW": -1.58, "BEEF-vdW": -1.01}, {"member": "R = 1H,1H,2H,2H-perfluorodecyl", "rev-vdW-DF2": -1.4, "r²SCAN+rVV10": -1.61, "optB88-vdW": -1.95, "BEEF-vdW": -1.41}, {"member": "R = dodecyl", "rev-vdW-DF2": -1.6, "r²SCAN+rVV10": -1.67, "optB88-vdW": -2.07, "BEEF-vdW": -1.26}, {"member": "R = octadecyl", "rev-vdW-DF2": -2.13, "r²SCAN+rVV10": -2.2, "optB88-vdW": -2.8, "BEEF-vdW": -1.69}], "agreement": {"margin": 0.1, "all methods": {"on_each_member's_sign": {"agree": 6, "disagree": 0}, "on_each_pair's_order": {"agree": 13, "disagree": 1, "too_close_to_tell": 1}}, "r²SCAN+rVV10 against rev-vdW-DF2": {"on_each_member's_sign": {"agree": 6, "disagree": 0}, "on_each_pair's_order": {"agree": 13, "disagree": 0, "too_close_to_tell": 2}, "mean_difference": -0.0967, "mean_absolute_difference_as_percent_of_the_mean_size": 6.9, "mean_absolute_difference_in_changes_between_members_as_percent_of_their_mean_size": 11.0}, "optB88-vdW against rev-vdW-DF2": {"on_each_member's_sign": {"agree": 6, "disagree": 0}, "on_each_pair's_order": {"agree": 14, "disagree": 0, "too_close_to_tell": 1}, "mean_difference": -0.402, "mean_absolute_difference_as_percent_of_the_mean_size": 28.8, "mean_absolute_difference_in_changes_between_members_as_percent_of_their_mean_size": 46.5}, "BEEF-vdW against rev-vdW-DF2": {"on_each_member's_sign": {"agree": 6, "disagree": 0}, "on_each_pair's_order": {"agree": 13, "disagree": 1, "too_close_to_tell": 1}, "mean_difference": 0.248, "mean_absolute_difference_as_percent_of_the_mean_size": 18.0, "mean_absolute_difference_in_changes_between_members_as_percent_of_their_mean_size": 33.9}}}, {"quantity": "the change of work function, in eV", "methods_and_checks": ["Plane-wave PAW DFT in VASP 6.6.1, at 0 K with no vibrations. rev-vdW-DF2 relaxed the structures, and r²SCAN+rVV10, optB88-vdW and BEEF-vdW are single points on those. These calculations missed our marks against measured monolayers, as their changes of work function are off by 69 to 87%, mostly too negative, and their energies are unchecked. A second, harder search of 55 random layers found a packing over 0.1 eV lower for 3 of them, by up to 0.3 eV (16%). It moved their changes of work function, which depend strongly on the packing, by about 0.14 eV (12%) on average, and by up to 1.6 eV."], "members": [{"member": "R = butyl", "rev-vdW-DF2": -1.18, "r²SCAN+rVV10": -1.15, "optB88-vdW": -1.18, "BEEF-vdW": -1.18}, {"member": "R = phenyl", "rev-vdW-DF2": -0.49, "r²SCAN+rVV10": -0.46, "optB88-vdW": -0.49, "BEEF-vdW": -0.48}, {"member": "R = octyl", "rev-vdW-DF2": -1.15, "r²SCAN+rVV10": -1.12, "optB88-vdW": -1.14, "BEEF-vdW": -1.15}, {"member": "R = 1H,1H,2H,2H-perfluorodecyl", "rev-vdW-DF2": -0.23, "r²SCAN+rVV10": -0.18, "optB88-vdW": -0.23, "BEEF-vdW": -0.22}, {"member": "R = dodecyl", "rev-vdW-DF2": -1.14, "r²SCAN+rVV10": -1.12, "optB88-vdW": -1.14, "BEEF-vdW": -1.14}, {"member": "R = octadecyl", "rev-vdW-DF2": -1.17, "r²SCAN+rVV10": -1.15, "optB88-vdW": -1.17, "BEEF-vdW": -1.17}], "agreement": {"margin": 0.3, "all methods": {"on_each_member's_sign": {"agree": 5, "disagree": 0, "too_close_to_tell": 1}, "on_each_pair's_order": {"agree": 8, "disagree": 0, "too_close_to_tell": 7}}, "r²SCAN+rVV10 against rev-vdW-DF2": {"on_each_member's_sign": {"agree": 5, "disagree": 0, "too_close_to_tell": 1}, "on_each_pair's_order": {"agree": 8, "disagree": 0, "too_close_to_tell": 7}, "mean_difference": 0.03, "mean_absolute_difference_as_percent_of_the_mean_size": 3.4, "mean_absolute_difference_in_changes_between_members_as_percent_of_their_mean_size": 2.6}, "optB88-vdW against rev-vdW-DF2": {"on_each_member's_sign": {"agree": 5, "disagree": 0, "too_close_to_tell": 1}, "on_each_pair's_order": {"agree": 8, "disagree": 0, "too_close_to_tell": 7}, "mean_difference": 0.00167, "mean_absolute_difference_as_percent_of_the_mean_size": 0.2, "mean_absolute_difference_in_changes_between_members_as_percent_of_their_mean_size": 0.7}, "BEEF-vdW against rev-vdW-DF2": {"on_each_member's_sign": {"agree": 5, "disagree": 0, "too_close_to_tell": 1}, "on_each_pair's_order": {"agree": 8, "disagree": 0, "too_close_to_tell": 7}, "mean_difference": 0.00333, "mean_absolute_difference_as_percent_of_the_mean_size": 0.4, "mean_absolute_difference_in_changes_between_members_as_percent_of_their_mean_size": 1.2}}}]}